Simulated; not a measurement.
{"material": "P6₃/mmc Zr(10-10) on I222 Ag₂BaSnS₄(010)", "family": "metals on semiconductors and insulators", "design": {"substrate": "Ag2BaSnS4", "film": "Zr", "fit": 1}, "method": "One abrupt interface between two stoichiometric slabs in vacuum, at 0 K, with the film strained to the substrate. Indices are on the axes of each space group's standard setting. Each crystal was relaxed beforehand in r²SCAN+rVV10 in VASP. The learned potential PET-MAD ranked its faces and endings, and with D3 chose the arrangement, and but for magnetic metals and some other magnets set the film's thinning and inner displacements and each slab's far face, which DFT holds as they are. r²SCAN+rVV10 in our DFT code (PAW, 480 eV, dipole correction) relaxed up to 6 Å on each side of the interface, and the same atoms of each slab alone, for up to three pairs of endings. The values are those of the pair with the highest work of separation less the cost of its two cuts, which is the potential's less what the bare slabs gain in DFT. Band edges are those of the unstrained bulk crystals in HSE06, plus any spin–orbit shift from r²SCAN in VASP, lined up by the atoms' potentials in each slab's middle, and followed to the interface along any field there.", "check_against_measurements": {"summary": "The barriers were compared with published measurements on 249 pairs, whatever face was measured and with a pair's two barriers related by its measured gap, and were 0.45 eV off for electrons and 0.53 for holes (root mean square), with the largest misses on wide gaps. Their differences between two substrates under one metal beat predicting none, though for electrons only narrowly without the gaps of over 5 eV, but those between two metals on one substrate didn't: they were 0.44 eV off against 0.38, though 70% of those measured at 0.2 eV or more had the right sign. The works were compared with those of 62 pairs, mostly from liquid drops on ceramics or glass and then raised by 28% (the median by which the solid metals' calculated surface energies exceed their liquids' measured surface tensions), and were 0.76 J/m² too high on average, most of all on nitrides, SiC and diamond, and their differences were worse than predicting none (1.04 against 0.54 J/m²). The dipole is unchecked. Where two metals' barriers were calculated to differ by 0.65 eV or more, the measured difference was typically a third of that, so a ranking of metals is the calculation's, and may not hold in real contacts. The 25 electron barriers that were calculated at 0.6 eV or less, with 1.5 eV or more for holes, were 0.5 eV too low on average. About a fifth of the library was added after this comparison: most of its magnets, ordered alloys and semimetals, every crystal of over 24 atoms, and those with Pr, Nd or a noble gas. Eleven electron barriers with those metals, seven of them Cr's, were then 0.77 eV off, or 0.43 without Cr on BN, which was 2.2 eV too low. Three more were stopped unfinished.", "properties": {"electron barrier": {"bar": "missed, with an error in a change of substrate of 0.63 eV, against a bar of 0.40 and 1.31 for predicting no change", "least_change_taken_as_resolved": "0.65 eV"}, "hole barrier": {"bar": "missed, with an error in a change of substrate of 0.80 eV, against a bar of 0.40 and 1.71 for predicting no change", "least_change_taken_as_resolved": "0.8 eV"}}, "failed": {"a barrier's change between two metals on one substrate": "an error of 0.44 eV, against a bar of 0.40 and 0.38 for predicting no change", "work of separation": "an error in a change of 1.04 J/m², against a bar of 0.45 and 0.54 for predicting no change"}}, "known_limit": "Against measurements of liquid metals on crystals with a gap, this method's works of separation did worse than predicting no change. They are those of ideal, clean faces, and can be many times the measured ones, above all on diamond, SiC and nitrides.", "warnings": ["Nothing tests how far the two crystals would react in time, or whether this interface could be grown. Other faces, endings or oxygen contents can give very different values."], "caution": "Some of these results are doubtful; see the notes after them.", "substrate": {"formula": "Ag2BaSnS4", "space_group": "I222", "lattice_lengths_A": [6.845, 7.15, 8.089], "face": "(010)", "cells_in_the_ending": 1, "outer_planes_before_relaxing": "S₂, Ag₂BaSn at 1.4 Å, S₂ at 2.8 Å", "on_the_relaxed_bare_face": "each element's outermost atom lies at a depth of 0.0 Å for S, 1.3 Å for Sn, 1.4 Å for Ag and 1.5 Å for Ba", "hse06_gap_eV": 1.32, "r2scan_rvv10_gap_without_spin_orbit_coupling_eV": 0.72, "spin_orbit_coupling_included": true, "bare_ionisation_energy_eV": 5.39, "bare_electron_affinity_eV": 4.07}, "film": {"formula": "Zr", "space_group": "P6_3/mmc", "lattice_lengths_A": [3.236, 3.236, 5.14], "face": "(10-10)", "cells_in_the_ending": 1, "outer_planes_before_relaxing": "Zr, Zr at 0.9 Å, Zr at 2.8 Å", "note": "The lattice lengths are the unstrained crystal's, and the bare levels the strained film's.", "bare_work_function_eV": 3.69}, "fit": "7 cells of Zr(10-10) on 2 of Ag₂BaSnS₄(010), with [1-21-1] along [10-1], in 110.7 Å² and 182 atoms; the film is strained by −1.2% and −3.7% in the plane and +2.5% along its normal", "values": {"electron_barrier_eV": 0.46, "hole_barrier_eV": 0.86, "work_of_separation_J_per_m2": 2.88, "shortest_distance_across_A": 2.47, "interface_dipole_eV": -0.84}, "standard_errors": {}, "definitions": {"electron_barrier_eV": "The substrate's conduction edge less the Fermi level.", "hole_barrier_eV": "The Fermi level less the substrate's valence edge.", "work_of_separation_J_per_m2": "The energy to part the interface into two relaxed slabs, with the film still strained.", "shortest_distance_across_A": "The shortest distance between an atom of the substrate and one of the film.", "interface_dipole_eV": "How far joining raises the film's levels against the substrate's, from where a common vacuum level puts them."}, "search": ["the learned potential PET-MAD, with D3's dispersion, relaxed 32 placings, and has a work of separation of 2.92 J/m² for this one", "Ag₂BaSnS₄ ends, before relaxing and in one cell of its face, in S₂, Ag₂BaSn at 1.4 Å, S₂ at 2.8 Å", "Zr ends, before relaxing and in one cell of its face, in Zr, Zr at 0.9 Å, Zr at 2.8 Å"], "other_endings": [], "bonding": "shortest distance across 2.47 Å (Zr–S, the film's atom first); contacts within 1.17 times their covalent radii and 0.7 Å of both atoms' shortest: Zr–S 14.4 per nm² at 2.47–2.77 Å, Zr–Ag 9.0 per nm² at 2.82–3.43 Å, Zr–Sn 5.4 per nm² at 2.87–3.19 Å", "structure": {"cell_A": [[6.845, 8.089, 0.0], [-6.845, 8.089, 0.0], [0.0, 0.0, 51.84]], "symbols": "S S Ag Ag Ba Sn S S S S Ag Ag Ba Sn S S S S Ag Ag Ba Sn S S S S Ag Ag Ba Sn S S S S Ag Ag Ba Sn S S S S Ag Ag Ba Sn S S S S Ag Ag Ba Sn S S S S Ag Ag Ba Sn S S S S Ag Ag Ba Sn S S S S Ag Ag Ba Sn S S S S Ag Ag Ba Sn S S S S Ag Ag Ba Sn S S S S Ag Ag Ba Sn S S S S Ag Ag Ba Sn S S Zr Zr Zr Zr Zr Zr Zr Zr Zr Zr Zr Zr Zr Zr Zr Zr Zr Zr Zr Zr Zr Zr Zr Zr Zr Zr Zr Zr Zr Zr Zr Zr Zr Zr Zr Zr Zr Zr Zr Zr Zr Zr Zr Zr Zr Zr Zr Zr Zr Zr Zr Zr Zr Zr Zr Zr Zr Zr Zr Zr Zr Zr Zr Zr Zr Zr Zr Zr Zr Zr", "substrate_atoms": 112, "positions_from_the_learned_potential_A": [[-2.1, 10.58, 6.75], [2.1, 5.6, 6.74], [0.14, 5.5, 8.16], [-0.13, 2.59, 8.15], [3.42, 8.09, 8.28], [-3.42, 12.14, 8.0], [1.96, 2.68, 9.41], [-1.95, 13.5, 9.41], [1.41, 6.71, 10.41], [-1.41, 9.48, 10.41], [-3.45, 9.61, 11.76], [3.45, 6.56, 11.75], [0.0, 4.05, 11.73], [-0.0, 0.0, 11.77], [5.45, 6.71, 13.16], [-5.45, 9.47, 13.16], [-2.03, 10.76, 13.95], [2.03, 5.42, 13.95], [-0.0, 5.57, 15.35], [-0.0, 2.52, 15.35], [-3.42, 8.09, 15.35], [-3.42, 12.13, 15.35], [2.03, 2.67, 16.74], [-2.03, 13.51, 16.74], [1.39, 6.71, 17.53], [-1.39, 9.47, 17.53], [-3.42, 9.61, 18.92], [3.42, 6.57, 18.92], [0.0, 4.04, 18.92], [0.0, 0.0, 18.92], [5.45, 6.71, 20.31], [-5.45, 9.47, 20.31], [-2.03, 10.76, 21.1], [2.03, 5.42, 21.1], [-0.0, 5.57, 22.5], [-0.0, 2.52, 22.5], [-3.42, 8.09, 22.5], [-3.42, 12.13, 22.5], [2.03, 2.67, 23.89], [-2.03, 13.51, 23.89], [1.39, 6.71, 24.68], [-1.39, 9.47, 24.68], [-3.48, 9.44, 25.91], [3.47, 6.66, 25.91], [0.02, 3.99, 26.13], [6.81, 8.07, 26.08], [5.4, 6.58, 27.36], [-5.41, 9.51, 27.36], [-1.44, 10.18, 30.3], [1.89, 5.29, 29.52], [-0.54, 5.53, 29.61], [-1.16, 1.91, 31.13], [-3.69, 7.8, 29.19], [-2.0, 12.35, 31.41], [-4.95, 9.9, 31.14], [6.3, 7.5, 30.51], [-2.1, 2.49, 6.75], [2.1, 13.69, 6.74], [0.14, 13.59, 8.16], [-0.13, 10.68, 8.15], [-3.42, 8.09, 8.28], [-3.42, 4.05, 8.0], [1.96, 10.77, 9.41], [-1.95, 5.41, 9.41], [-5.44, 6.71, 10.41], [5.44, 9.48, 10.41], [3.4, 9.61, 11.76], [-3.39, 6.56, 11.75], [0.0, 12.14, 11.73], [-0.0, 8.09, 11.77], [-1.39, 6.71, 13.16], [1.39, 9.47, 13.16], [-2.03, 2.67, 13.95], [2.03, 13.51, 13.95], [-0.0, 13.66, 15.35], [0.0, 10.61, 15.35], [3.42, 8.09, 15.35], [3.42, 12.13, 15.35], [2.03, 10.76, 16.74], [-2.03, 5.42, 16.74], [-5.45, 6.71, 17.53], [5.45, 9.47, 17.53], [3.42, 9.61, 18.92], [-3.42, 6.57, 18.92], [0.0, 12.13, 18.92], [0.0, 8.09, 18.92], [-1.39, 6.71, 20.31], [1.39, 9.47, 20.31], [-2.03, 2.67, 21.1], [2.03, 13.51, 21.1], [-0.0, 13.66, 22.5], [-0.0, 10.61, 22.5], [3.42, 8.09, 22.5], [3.42, 12.13, 22.5], [2.03, 10.76, 23.89], [-2.03, 5.42, 23.89], [-5.45, 6.71, 24.68], [5.45, 9.47, 24.68], [3.46, 9.88, 26.18], [-3.47, 6.04, 26.1], [0.05, 12.18, 26.01], [0.02, 8.11, 26.09], [-1.34, 6.64, 27.42], [1.3, 9.62, 27.48], [-1.77, 2.42, 28.27], [2.15, 13.16, 28.27], [1.19, 13.38, 31.27], [1.32, 10.99, 29.82], [3.36, 8.06, 29.25], [-2.87, 4.01, 29.78], [1.14, 8.01, 31.8], [-2.09, 7.0, 31.82], [-3.48, 6.3, 45.1], [-2.99, 9.2, 44.03], [-2.01, 6.89, 42.31], [-1.52, 9.78, 41.21], [-3.48, 6.31, 39.44], [-2.99, 9.2, 38.37], [-2.02, 6.91, 36.52], [-1.42, 9.75, 35.42], [-3.67, 6.31, 33.72], [-2.87, 9.34, 32.46], [5.32, 9.77, 45.1], [-1.03, 4.58, 44.03], [-0.05, 2.27, 42.31], [0.43, 5.16, 41.21], [5.32, 9.78, 39.44], [-1.03, 4.58, 38.37], [-0.06, 2.28, 36.64], [0.49, 5.1, 35.41], [-1.43, 1.7, 33.97], [-1.24, 4.65, 32.35], [0.43, 13.24, 45.1], [-5.92, 8.04, 44.03], [1.9, 13.83, 42.31], [-4.46, 8.63, 41.21], [0.43, 13.25, 39.44], [-5.92, 8.05, 38.37], [1.91, 13.87, 36.57], [-4.45, 8.83, 35.29], [0.18, 13.09, 33.9], [-5.94, 8.04, 32.54], [2.39, 8.62, 45.1], [2.88, 11.51, 44.03], [3.86, 9.2, 42.31], [-2.5, 4.01, 41.21], [2.39, 8.62, 39.44], [2.88, 11.51, 38.37], [3.9, 9.22, 36.66], [-2.48, 4.08, 35.3], [2.54, 8.58, 33.86], [2.98, 11.33, 32.54], [-2.5, 12.08, 45.1], [4.83, 6.89, 44.03], [-1.03, 12.67, 42.31], [6.3, 7.47, 41.21], [-2.5, 12.09, 39.44], [4.83, 6.89, 38.37], [-1.03, 12.66, 36.67], [-0.53, 15.52, 35.42], [-2.79, 11.91, 34.13], [4.93, 6.93, 32.52], [-0.54, 7.46, 45.1], [-0.06, 10.35, 44.03], [0.92, 8.05, 42.31], [1.41, 10.94, 41.21], [-0.55, 7.47, 39.44], [-0.06, 10.36, 38.37], [0.97, 8.02, 36.57], [1.47, 10.93, 35.42], [-0.47, 7.42, 33.77], [0.1, 10.27, 32.43], [1.41, 2.84, 45.1], [1.9, 5.73, 44.03], [2.88, 3.43, 42.31], [3.37, 6.32, 41.21], [1.41, 2.85, 39.44], [1.9, 5.74, 38.37], [2.88, 3.45, 36.73], [3.37, 6.31, 35.38], [1.28, 2.95, 33.32], [1.99, 5.63, 31.95]], "relaxed_positions_A": [[-2.1, 10.58, 6.75], [2.1, 5.6, 6.74], [0.14, 5.5, 8.16], [-0.13, 2.59, 8.15], [3.42, 8.09, 8.28], [-3.42, 12.14, 8.0], [1.96, 2.68, 9.41], [-1.95, 13.5, 9.41], [1.41, 6.71, 10.41], [-1.41, 9.48, 10.41], [-3.45, 9.61, 11.76], [3.45, 6.56, 11.75], [0.0, 4.05, 11.73], [-0.0, 0.0, 11.77], [5.45, 6.71, 13.16], [-5.45, 9.47, 13.16], [-2.03, 10.76, 13.95], [2.03, 5.42, 13.95], [0.0, 5.57, 15.35], [0.0, 2.52, 15.35], [-3.42, 8.09, 15.35], [-3.42, 12.13, 15.35], [2.03, 2.67, 16.74], [-2.03, 13.51, 16.74], [1.39, 6.71, 17.53], [-1.39, 9.47, 17.53], [-3.42, 9.61, 18.92], [3.42, 6.57, 18.92], [0.0, 4.04, 18.92], [0.0, 0.0, 18.92], [5.45, 6.71, 20.31], [-5.45, 9.47, 20.31], [-2.03, 10.76, 21.1], [2.03, 5.42, 21.1], [0.0, 5.57, 22.5], [0.0, 2.52, 22.5], [-3.42, 8.09, 22.5], [-3.42, 12.13, 22.5], [2.03, 2.67, 23.89], [-2.03, 13.51, 23.89], [1.39, 6.71, 24.68], [-1.39, 9.47, 24.68], [-3.49, 9.4, 25.89], [3.47, 6.7, 25.91], [0.05, 3.98, 26.16], [6.81, 8.07, 26.09], [5.38, 6.6, 27.37], [-5.39, 9.47, 27.38], [-1.4, 10.19, 30.27], [1.9, 5.37, 29.48], [-0.54, 5.48, 29.64], [-1.12, 1.94, 31.11], [-3.66, 7.73, 29.23], [-2.13, 12.36, 31.39], [-4.87, 9.94, 31.02], [6.39, 7.51, 30.5], [-2.1, 2.49, 6.75], [2.1, 13.69, 6.74], [0.14, 13.59, 8.16], [-0.13, 10.68, 8.15], [-3.42, 8.09, 8.28], [-3.42, 4.05, 8.0], [1.96, 10.77, 9.41], [-1.95, 5.41, 9.41], [-5.44, 6.71, 10.41], [5.44, 9.48, 10.41], [3.4, 9.61, 11.76], [-3.39, 6.56, 11.75], [0.0, 12.14, 11.73], [-0.0, 8.09, 11.77], [-1.39, 6.71, 13.16], [1.39, 9.47, 13.16], [-2.03, 2.67, 13.95], [2.03, 13.51, 13.95], [0.0, 13.66, 15.35], [0.0, 10.61, 15.35], [3.42, 8.09, 15.35], [3.42, 12.13, 15.35], [2.03, 10.76, 16.74], [-2.03, 5.42, 16.74], [-5.45, 6.71, 17.53], [5.45, 9.47, 17.53], [3.42, 9.61, 18.92], [-3.42, 6.57, 18.92], [0.0, 12.13, 18.92], [0.0, 8.09, 18.92], [-1.39, 6.71, 20.31], [1.39, 9.47, 20.31], [-2.03, 2.67, 21.1], [2.03, 13.51, 21.1], [0.0, 13.66, 22.5], [0.0, 10.61, 22.5], [3.42, 8.09, 22.5], [3.42, 12.13, 22.5], [2.03, 10.76, 23.89], [-2.03, 5.42, 23.89], [-5.45, 6.71, 24.68], [5.45, 9.47, 24.68], [3.47, 9.89, 26.2], [-3.47, 6.07, 26.12], [0.05, 12.18, 26.04], [0.01, 8.1, 26.09], [-1.34, 6.61, 27.42], [1.29, 9.61, 27.46], [-1.78, 2.43, 28.25], [2.13, 13.13, 28.22], [1.14, 13.48, 31.33], [1.25, 11.08, 29.86], [3.35, 8.15, 29.3], [-2.91, 4.01, 29.76], [1.16, 8.09, 31.86], [-2.1, 7.0, 31.92], [-3.46, 6.26, 45.13], [-2.97, 9.15, 44.07], [-1.99, 6.85, 42.35], [-1.5, 9.74, 41.25], [-3.46, 6.27, 39.47], [-2.97, 9.16, 38.41], [-2.02, 6.86, 36.61], [-1.44, 9.67, 35.37], [-3.69, 6.36, 33.83], [-2.85, 9.34, 32.48], [5.34, 9.73, 45.13], [-1.01, 4.53, 44.07], [-0.04, 2.22, 42.35], [0.45, 5.11, 41.25], [5.34, 9.73, 39.47], [-1.02, 4.53, 38.41], [-0.09, 2.19, 36.71], [0.52, 4.98, 35.53], [-1.38, 1.75, 34.0], [-1.31, 4.62, 32.35], [0.45, 13.19, 45.13], [-5.9, 8.0, 44.07], [1.92, 13.78, 42.35], [-4.44, 8.58, 41.25], [0.45, 13.2, 39.47], [-5.9, 8.0, 38.41], [1.92, 13.82, 36.66], [-4.54, 8.94, 35.17], [0.24, 13.11, 33.98], [-5.95, 8.18, 32.56], [2.41, 8.57, 45.13], [2.9, 11.46, 44.07], [3.88, 9.16, 42.35], [-2.48, 3.96, 41.25], [2.41, 8.58, 39.47], [2.9, 11.47, 38.41], [3.88, 9.15, 36.7], [-2.47, 4.07, 35.3], [2.57, 8.61, 33.93], [2.92, 11.38, 32.55], [-2.48, 12.04, 45.13], [4.85, 6.84, 44.07], [-1.01, 12.63, 42.35], [6.32, 7.43, 41.25], [-2.48, 12.04, 39.47], [4.85, 6.85, 38.41], [-1.01, 12.63, 36.72], [-0.55, 15.5, 35.33], [-2.7, 11.86, 34.15], [4.97, 6.96, 32.52], [-0.53, 7.41, 45.13], [-0.04, 10.31, 44.07], [0.94, 8.0, 42.35], [1.43, 10.89, 41.25], [-0.53, 7.42, 39.47], [-0.04, 10.31, 38.41], [0.98, 7.98, 36.63], [1.47, 10.92, 35.37], [-0.42, 7.31, 33.84], [0.07, 10.3, 32.47], [1.43, 2.79, 45.13], [1.92, 5.69, 44.07], [2.9, 3.38, 42.35], [3.38, 6.27, 41.25], [1.43, 2.8, 39.47], [1.92, 5.69, 38.41], [2.96, 3.41, 36.78], [3.32, 6.24, 35.21], [1.35, 3.09, 33.14], [1.95, 5.71, 31.93]], "largest_force_eV_per_A": 0.074}, "notes_on_the_results": {"warnings": ["The joined cell has rearranged, moving an atom of S in Ag₂BaSnS₄ by 2.9 Å, and another search could end elsewhere.", "The crystals have begun to react or mix, and the values include that. These atoms have lost at least half of their shortest bonds to their own crystal, and are bonded to the other: 2 S of Ag₂BaSnS₄ (from Sn to Zr), 2 Sn of Ag₂BaSnS₄ (from S to Zr), 1 Ag of Ag₂BaSnS₄ (from S to Zr) and 2 S of Ag₂BaSnS₄ (from Ag to Zr)."]}, "run_times": ["structure search with the learned potential PET-MAD and D3 (182 atoms): 547 s on 16 vCPUs (AMD EPYC).", "r²SCAN+rVV10 potentials and edges of a bulk crystal in our DFT code (8 atoms): 7 s on 16 vCPUs (AMD EPYC).", "HSE06 band edges of a bulk crystal in our DFT code (8 atoms): 9 s on 16 vCPUs (AMD EPYC).", "r²SCAN+rVV10 relaxation of a slab in our DFT code, 3 runs (70 to 182 atoms): 29 to 949 s each on 16 vCPUs (AMD EPYC, Intel Xeon).", "r²SCAN+rVV10 single point of a slab in our DFT code (182 atoms): 384 s on 60 vCPUs (AMD EPYC).", "r²SCAN+rVV10 single point of a slab in our DFT code, 2 runs (70 to 112 atoms): 34 to 265 s each on 16 vCPUs (AMD EPYC)."]}